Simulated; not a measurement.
{"title": "Diffusion of Cd through Ta₂N, as an interstitial", "series": ["Cd in conducting nitrides, between the sites", "Guests in Ta₂N, between the sites"], "method": "Plane-wave PAW DFT in our DFT code, in a neutral periodic cell of the ideal crystal, of fixed size, at 0 K, with no zero-point energy or spin–orbit coupling. The learned potential PET-OMat-S 1.0 proposed starting structures, and gives none of the values. r²SCAN relaxed them with quicker settings: a 2×2×2 k-mesh, a smearing of 0.2 eV, coarser grids, larger cores for a host's late metals, and plane waves that fade out around 390 eV. r²SCAN's energies are single points at those structures, on a 6×6×6 mesh (interpolated from a coarser one) with that cutoff at 510 eV and a search for lower electronic and magnetic states, and are extrapolated from a smearing of 0.1 eV to none. PBEsol, RPBE and optB86b-vdW gave single points on the coarse mesh, with spin only where r²SCAN has moments and with those structures stretched to each one's own lattice, and take r²SCAN's correction for the mesh. Tantalum has 13 valence electrons.", "search": "The potential found 21 forms and tried 85 paths between them. r²SCAN then made 28 relaxations, screened the saddles that could matter by single points, and made 29 climbing-image elastic bands, from bent starts. No saddle's vibrations were calculated. The search lets the guest push out a host atom that stays near, but adds no other defect to the ideal crystal. This is diffusion through the perfect lattice, while in a real film grain boundaries are often much faster.", "definitions": "The migration barrier is the highest saddle of the lowest path found on which the guest can travel without end, over the defect's lowest form. The highest saddle over the guest's own element is the solution energy plus the barrier. The guest comes from hexagonal close-packed Cd. A relaxation volume is by how much the defect would swell the crystal at a fixed shape (which the bulk modulus also assumes), and directions are on the conventional cell's three axes.", "known_errors": "Interstitials' barriers in compounds haven't been checked against measurements. In tests, a final mesh 1.6 times as dense moved 9 barriers by 0.01 eV on average (0.4% of their size, and 0.03 eV at most), and 21 vacancies' formation energies by 0.03 eV on average (1.4% of their size, and 0.13 eV at most). Cells of twice the size moved 14 barriers by 0.09 eV on average (3.0% of their size, and 0.39 eV at most), and 12 vacancies' formation energies by 0.07 eV on average (2.3% of their size, and 0.29 eV at most). VASP in our DFT code's place moved 7 barriers by 0.01 eV on average (0.3% of their size, and 0.02 eV at most), and 4 vacancies' formation energies by 0.01 eV on average (0.3% of their size, and 0.02 eV at most). The search can miss a lower path or form. Of 53 routes that a test searched again, twice as hard and with other potentials, 4 ended with a saddle or a resting form over 0.1 eV lower, and 2 with one that much higher, by up to 23% of the barrier. ", "host": {"name": "Ta₂N", "structure": "ε-Fe₂N type, a hexagonal metal with half its octahedral holes filled", "space_group": "P-31m (162)", "r²SCAN lattice constants, Å": [5.29, 5.29, 4.931], "r²SCAN bulk modulus, GPa": 298, "supercell": "108 sites, at least 11.67 Å from their images", "formation energy, eV per atom": {"r²SCAN": -1.03, "PBEsol": -1.06, "RPBE": -0.78, "optB86b-vdW": -1.03}, "r²SCAN mean Bader charges, e": {"Ta": 0.93, "N": -1.86}, "r²SCAN chemical potentials, in eV from the pure elements'": {"Ta-rich": {"Ta": 0.0, "N": -3.09}, "N-rich": {"Ta": -1.54, "N": 0.0}}}, "values": {"migration barrier, eV": {"r²SCAN": 1.4, "PBEsol": 1.23, "RPBE": 1.26, "optB86b-vdW": 1.19}, "solution energy, eV": {"r²SCAN": 8.93, "PBEsol": 8.81, "RPBE": 8.81, "optB86b-vdW": 8.63}, "highest saddle over the guest's own element, eV": {"r²SCAN": 10.33, "PBEsol": 10.04, "RPBE": 10.07, "optB86b-vdW": 9.83}, "directions": "That barrier is for travel within the (0 0 1) plane or any equivalent.", "migration barrier in all three dimensions, eV": {"r²SCAN": 3.12, "PBEsol": 3.0, "RPBE": 2.75, "optB86b-vdW": 2.86}, "agreement": "r²SCAN, PBEsol, RPBE and optB86b-vdW put the migration barrier from 1.19 to 1.40 eV, a spread of 15% of r²SCAN's value."}, "rates": {"about": "Each is log₁₀ of a rate in s⁻¹, as ν exp(−E/kT) with that functional's energy. ν is 3 THz, the frequency in a sine-shaped well of the limiting hop's r²SCAN height, length and mass. That leaves out the entropy and the number of equivalent hops, which can add two or more decades, and an error of 0.1 eV is 0.75 decades at 400 °C.", "one interstitial's passages over the highest saddle": {"100 °C": {"r²SCAN": -6.4, "PBEsol": -4.2, "RPBE": -4.5, "optB86b-vdW": -3.6}, "400 °C": {"r²SCAN": 2.0, "PBEsol": 3.2, "RPBE": 3.1, "optB86b-vdW": 3.6}, "800 °C": {"r²SCAN": 5.9, "PBEsol": 6.7, "RPBE": 6.6, "optB86b-vdW": 6.9}}}, "the lowest form, in r²SCAN": {"form": "The guest lies off the sites, 0.82 Å from the nearest. Empty or shared site: N (0.8 Å from the guest). An atom of N (3.2 Å from the guest) lies off the sites, 2.15 Å from an atom of Ta.", "guest's nearest atoms' distances, Å": {"Ta": [2.45, 2.45, 2.45, 2.73, 2.73, 2.73], "N": [3.17]}, "guest's Bader charge, e": -0.94, "guest's Bader volume, Å³": 18.2, "guest's moment, μB": 0.0, "relaxation volume, Å³": 24.5, "atoms around the guest (x y z from it, Å)": "Ta -1.42 -1.87 -0.68; Ta -0.91 2.17 -0.68; Ta 2.33 -0.29 -0.68; Ta -1.82 -0.06 2.03; Ta 0.96 -1.55 2.03; Ta 0.86 1.61 2.03; N 0.00 0.00 3.17; N -2.79 -1.57 0.88; N 0.04 3.20 0.88; N 2.75 -1.63 0.88; Ta -1.76 0.02 -2.84; Ta 0.86 -1.53 -2.84; Ta 0.90 1.51 -2.84"}, "the highest saddle, in r²SCAN": {"on a hop in which": "the guest moves 1.77 Å", "guest's nearest atoms' distances, Å": {"Ta": [2.35, 2.35, 2.68, 2.68, 2.68, 2.68], "N": [2.74, 2.74, 2.97, 2.98, 2.98, 2.98]}, "guest's Bader charge, e": -0.53, "guest's Bader volume, Å³": 15.8, "guest's moment, μB": 0.0, "relaxation volume, Å³": 20.8, "atoms around the guest (x y z from it, Å)": "Ta -0.73 1.27 -1.84; Ta 0.73 -1.27 1.84; Ta 0.40 2.34 1.25; Ta -2.22 0.82 1.25; Ta 2.22 -0.82 -1.25; Ta -0.40 -2.34 -1.25; N -1.37 2.37 0.00; N 1.37 -2.37 0.00; N -1.29 -0.81 2.55; N 1.35 0.71 2.55; N 1.29 0.81 -2.56; N -1.35 -0.72 -2.56; Ta 3.04 0.74 1.25; Ta -2.16 -2.26 1.25; Ta 2.16 2.26 -1.25; Ta -3.04 -0.74 -1.25"}, "path": {"about": "Energies here are r²SCAN's with the quicker settings, over form A, which is the lowest with the final ones. These hops can be repeated without end, and each round advances the guest by 2.65 Å along [0 1 0] on average.", "forms": {"A": {"energy, eV": 0.0, "form": "The guest lies off the sites, 0.82 Å from the nearest. Empty or shared site: N (0.8 Å from the guest). An atom of N (3.2 Å from the guest) lies off the sites, 2.15 Å from an atom of Ta."}, "B": {"energy, eV": 0.81, "form": "The guest lies off the sites, 1.74 Å from the nearest."}}, "hops": [{"from": "B", "to": "B", "in which": "the guest moves 1.77 Å", "top, eV": 1.47}, {"from": "B", "to": "B", "in which": "the guest moves 1.11 Å", "top, eV": 0.94}]}, "run_times": ["r²SCAN relaxation of the perfect supercell, in our DFT code (108 atoms): 62 s on 16 vCPUs (AMD EPYC).", "r²SCAN single points at the full cutoff, on the fine mesh with a search for lower electronic states, and on the coarse mesh, in our DFT code (108 atoms): 356 s on 32 vCPUs (AMD EPYC).", "single points in PBEsol, RPBE, optB86b-vdW, in our DFT code (108 atoms): 112 s on 8 vCPUs (AMD EPYC).", "relaxations of a reference crystal or molecule in each functional, in our DFT code, 8 runs (1 to 9 atoms): 5 to 60 s each on 8 vCPUs (AMD EPYC).", "a search for forms and paths with the learned potential PET-OMat-S 1.0, which only proposes structures (109 atoms): 1,038 s on 8 vCPUs (Intel Xeon).", "a stretch of the search for the lowest path, which is many r²SCAN relaxations and elastic bands, in our DFT code (109 atoms): 722 s on one H100.", "r²SCAN single points at the full cutoff, on the fine mesh with a search for lower electronic states, and on the coarse mesh, in our DFT code, 5 runs (109 atoms): 35 to 41 s each on one H100.", "single points in PBEsol, RPBE, optB86b-vdW, in our DFT code (109 atoms): 31 s on one H100."]}